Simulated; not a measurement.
{"subject": "Segregation of Sb to the Σ7 (321)[-111] symmetric tilt boundary of Mo (bcc)", "series": ["Guests at the Σ7 (321)[-111] symmetric tilt boundary of Mo (bcc), in which the guest changes", "Sb at the grain boundaries of Mo (bcc), in which the boundary changes", "Sb at the Σ7 (321)[-111] symmetric tilt boundary of bcc metals, in which the host changes"], "method": "Plane-wave PAW r²SCAN, at a cutoff of 450 eV, with no spin–orbit coupling, zero-point energy or entropy. The periodic cell has 150 sites and one guest for every 0.93 nm² of the boundary, 9.3 Å from its images. Its size is fixed, and its second boundary, whose atoms are held, is 12.9 Å away. The learned potential PET-MAD proposed forms at the boundary from 24 starts. r²SCAN relaxed 6 of those forms, mostly the likeliest to be lowest. The perfect crystal, in a cell of 128 sites, was searched likewise. The starts had the guest both on sites and in holes, and an atom that it replaces goes to the perfect crystal. A guest beside a vacancy wasn't tried, and a large one may lie lower there. Relaxations ran to 0.015 eV/Å, looser than the program's default, on 4 k-points with a Gaussian smearing of 0.25 eV. Each energy is a single point on 26 k-points, at a smearing of 0.15 eV, with a search for lower electronic states, extrapolated to no smearing. In those the program solves a few k-points and interpolates to the rest, which isn't its default, and the search's trials take a coarser mesh. The other cells' meshes are about as dense. The other methods are such single points on r²SCAN's lowest structures, scaled to their own volume of Mo: PBEsol (300 eV, lengths × 0.9932) and RPBE (300 eV, lengths × 1.008). Neighbours are an element's atoms up to 1.25 times as far as its nearest. A segregation energy is a form's energy less that of the guest's lowest form in the perfect crystal, so a negative one means that the boundary binds it. Whether the guest would dissolve or precipitate isn't tested.", "known_errors": "In our tests on 14 cases in metals, twice the area moved the lowest segregation energy by 0.04 eV on average (6% of the mean size, and at most 0.20 eV), and the change in the work of separation by 0.05 eV on average (5% of the mean size, and at most 0.39 eV). Harder searches on other potentials found a form over 0.05 eV lower, in the bulk or at the boundary, in none of 40 random cases, and on the faces in 1 of 40.", "lab_check": "This sort missed its lab check, of segregation energies in metals. Differences between guests' enthalpies in one metal were off by 0.43 eV, or 139% of their measured size. The median of three of our higher-energy boundaries stood for a polycrystal. Ours is the lowest site's energy at 0 K, while a measurement is made hot, and averages over many sites.", "clean_boundary": {"method": "r²SCAN", "crystal": "bcc", "sigma": 7, "disorientation_deg": 38.21, "energy_J_m2": 1.988, "excess_volume_A": 0.24, "work_of_separation_J_m2": 4.53, "roomiest_hole_radius_A": 2.08, "roomiest_hole_radius_in_the_bulk_A": 1.76, "repeat_in_coincidence_cells": 1, "found_by": "A search of 2,444 trials on interatomic potentials, ranked by the learned PET-MAD, varied the grains' slide, the boundary's number of atoms and its repeat, at the crystal's composition. r²SCAN relaxed the lowest candidates, and this is the lowest of those that ended soundly, or the simplest that ties with it."}, "in_the_perfect_crystal": [{"form": "in place of Mo", "r²SCAN": {"site_without_the_guest": {"neighbours": "14 Mo at a mean 2.91 Å", "Voronoi_volume_A3": 15.6}, "guest_to_neighbours_A": {"Mo": [2.79, 2.79, 2.79, 2.79, 2.8, 2.8, 2.8, 2.8, 3.15, 3.15, 3.15, 3.15, 3.15, 3.15]}, "guest_Voronoi_volume_A3": 16.5, "largest_move_of_the_host_A": 0.07, "guest_Bader_charge_e": -0.5}}], "at_the_boundary": [{"form": "in place of Mo, 0.9 Å from the plane (the roomiest site)", "such_places_per_nm2": 5.38, "r²SCAN": {"site_without_the_guest": {"neighbours": "12 Mo at a mean 2.96 Å", "Voronoi_volume_A3": 18.0}, "guest_to_neighbours_A": {"Mo": [2.76, 2.79, 2.81, 2.85, 2.88, 3.08, 3.1, 3.1, 3.13, 3.19, 3.28]}, "guest_Voronoi_volume_A3": 19.3, "largest_move_of_the_host_A": 0.15, "guest_Bader_charge_e": -0.44, "segregation_energy_eV": -0.97}}, {"form": "in place of Mo, 0.8 Å from the plane", "such_places_per_nm2": 5.38, "r²SCAN": {"site_without_the_guest": {"neighbours": "13 Mo at a mean 2.92 Å", "Voronoi_volume_A3": 16.4}, "guest_to_neighbours_A": {"Mo": [2.74, 2.82, 2.83, 2.85, 2.87, 2.88, 2.9, 2.9, 3.11, 3.11, 3.18, 3.18, 3.39]}, "guest_Voronoi_volume_A3": 17.8, "largest_move_of_the_host_A": 0.18, "guest_Bader_charge_e": -0.54, "segregation_energy_eV": -0.78}}, {"form": "in place of Mo, 0.5 Å from the plane (the tightest site)", "such_places_per_nm2": 5.38, "r²SCAN": {"site_without_the_guest": {"neighbours": "11 Mo at a mean 2.80 Å", "Voronoi_volume_A3": 15.5}, "guest_to_neighbours_A": {"Mo": [2.61, 2.66, 2.75, 2.77, 2.79, 2.81, 2.85, 2.89, 3.01, 3.06, 3.09, 3.25]}, "guest_Voronoi_volume_A3": 16.6, "largest_move_of_the_host_A": 0.14, "guest_Bader_charge_e": -0.56, "segregation_energy_eV": -0.63}}, {"form": "in place of Mo, 2.3 Å from the plane", "such_places_per_nm2": 5.38, "r²SCAN": {"site_without_the_guest": {"neighbours": "12 Mo at a mean 2.91 Å", "Voronoi_volume_A3": 17.1}, "guest_to_neighbours_A": {"Mo": [2.72, 2.75, 2.79, 2.83, 2.83, 2.95, 3.0, 3.02, 3.05, 3.24, 3.31, 3.36]}, "guest_Voronoi_volume_A3": 18.4, "largest_move_of_the_host_A": 0.14, "guest_Bader_charge_e": -0.45, "segregation_energy_eV": -0.57}}, {"form": "in place of Mo, 1.8 Å from the plane", "such_places_per_nm2": 5.38, "r²SCAN": {"site_without_the_guest": {"neighbours": "11 Mo at a mean 2.80 Å", "Voronoi_volume_A3": 15.7}, "guest_to_neighbours_A": {"Mo": [2.62, 2.66, 2.75, 2.75, 2.8, 2.82, 2.83, 2.87, 2.97, 3.06, 3.09]}, "guest_Voronoi_volume_A3": 16.6, "largest_move_of_the_host_A": 0.12, "guest_Bader_charge_e": -0.54, "segregation_energy_eV": -0.54}}, {"form": "in place of Mo, 2.0 Å from the plane", "such_places_per_nm2": 5.38, "r²SCAN": {"site_without_the_guest": {"neighbours": "13 Mo at a mean 2.88 Å", "Voronoi_volume_A3": 15.7}, "guest_off_that_site_A": 0.31, "guest_to_neighbours_A": {"Mo": [2.69, 2.77, 2.79, 2.8, 2.82, 2.87, 2.98, 3.0, 3.01, 3.01, 3.04, 3.24]}, "guest_Voronoi_volume_A3": 17.3, "largest_move_of_the_host_A": 0.67, "guest_Bader_charge_e": -0.52, "segregation_energy_eV": -0.34}}], "lowest_form": {"segregation_energy_eV": {"r²SCAN": -0.97, "PBEsol": -0.99, "RPBE": -0.99}, "agreement": "The methods agree on the sign. In r²SCAN, PBEsol and RPBE the boundary binds the guest. They span 0.02 eV, or 2% of the largest."}, "cohesion": {"method": "The cell is parted at the weakest cut that was found for the clean boundary (others may be as weak) by 13 Å of vacuum, with a dipole correction, and relaxed. The change in the work of separation is the guest's energy on the faces less that in its lowest form at the boundary (Rice and Wang's measure), so a positive one strengthens it and a negative one embrittles it. This is ideal brittle parting, with no plasticity, and it matters only as far as the guest gathers there. r²SCAN relaxed 3 of the potential's forms on the faces.", "lab_check": "This sort passed its lab check, of the sign of a guest's effect on cohesion in metals. Most of those measurements are loose, and the size of the change is unchecked.", "with_the_guest_in_its_lowest_form_on_or_just_under_either_face": {"form": "in place of Mo, 0.4 Å beyond the outermost plane of a face", "r²SCAN": {"site_without_the_guest": {"neighbours": "8 Mo at a mean 2.80 Å"}, "guest_off_that_site_A": 0.44, "guest_to_neighbours_A": {"Mo": [2.82, 2.89, 2.91, 2.92, 2.95, 3.14, 3.19, 3.4]}, "largest_move_of_the_host_A": 0.15, "guest_Bader_charge_e": -0.57, "change_in_work_function_eV": 0.03, "segregation_energy_eV": -3.4}, "change_in_work_of_separation_eV_per_guest": {"r²SCAN": -2.43, "PBEsol": -2.26, "RPBE": -2.22}, "at_this_coverage": {"r²SCAN": {"J_m2": -0.42, "percent_of_the_clean_work": -9.3}}, "agreement": "The methods agree on the sign. In r²SCAN, PBEsol and RPBE it lowers the work of separation of the boundary. They span 0.21 eV, or 9% of the largest."}, "with_the_guest_left_where_that_cut_finds_it": {"form": "in place of Mo, 0.2 Å beneath the outermost plane of a face", "r²SCAN": {"site_without_the_guest": {"neighbours": "10 Mo at a mean 2.85 Å"}, "guest_off_that_site_A": 0.52, "guest_to_neighbours_A": {"Mo": [2.78, 2.82, 2.84, 2.88, 3.05, 3.09, 3.13, 3.15, 3.44]}, "largest_move_of_the_host_A": 0.09, "guest_Bader_charge_e": -0.48, "change_in_work_function_eV": -0.05, "segregation_energy_eV": -2.43}, "change_in_work_of_separation_eV_per_guest": {"r²SCAN": -1.47, "PBEsol": -1.38, "RPBE": -1.35}, "at_this_coverage": {"r²SCAN": {"J_m2": -0.25, "percent_of_the_clean_work": -5.6}}, "agreement": "The methods agree on the sign. In r²SCAN, PBEsol and RPBE it lowers the work of this parting, which isn't the easiest. They span 0.12 eV, or 8% of the largest."}}, "structure": {"about": "The lowest form at the boundary, relaxed in r²SCAN, in Å, from the guest outwards. The boundary is normal to z.", "cell": [[7.276, 6.806, 0.0], [-6.367, 6.806, 0.0], [0.0, 0.0, 25.746]], "atoms": "Sb 0.00 0.00 0.00; Mo -0.94 2.58 -0.19; Mo 0.97 -2.08 -1.59; Mo -2.81 0.04 0.19; Mo 0.94 -2.33 1.34; Mo 2.87 -0.01 0.21; Mo -0.90 -0.39 2.92; Mo 1.80 2.51 -0.20; Mo 0.93 2.00 2.18; Mo -1.79 -2.06 -1.53; Mo -1.81 -2.29 1.29; Mo -0.89 -0.08 -3.16; Mo 1.84 -0.39 2.93; Mo -1.81 2.01 2.20; Mo 0.89 2.34 -2.55; Mo 1.85 -0.08 -3.16; Mo -1.84 2.33 -2.54; Mo -0.02 -4.27 -0.20; Mo -3.65 2.57 -0.19; Mo 3.69 -2.03 -1.51; Mo 3.67 -2.31 1.32; Mo -3.64 -0.39 2.90; Mo 0.01 4.50 1.30; Mo 3.67 2.00 2.16; Mo 0.03 -2.83 3.80; Mo 0.02 -2.47 -4.08; Mo -3.62 -0.09 -3.12; Mo 0.03 1.54 4.65; Mo 3.62 2.33 -2.53; Mo 0.04 4.76 -1.50; Mo -2.75 -4.25 -0.20; Mo -4.51 -2.05 -1.50; Mo -0.93 -4.49 -2.53; Mo -4.55 -2.32 1.29; Mo 0.01 1.89 -4.94; Mo -0.89 -4.81 2.15; Mo -4.54 2.00 2.16; Mo -5.41 0.02 0.18; Mo 4.57 -0.39 2.91; Mo -2.70 -2.83 3.78; Mo 1.80 -4.49 -2.52; Mo -2.72 -2.46 -4.06; Mo 5.49 0.02 0.18; Mo 2.76 -2.83 3.81; Mo 2.75 -2.47 -4.08; Mo 4.57 -0.08 -3.12; Mo -0.88 3.98 3.81; Mo -2.71 1.54 4.64; Mo 0.93 -0.88 5.46; Mo 2.76 1.54 4.64; Mo 1.85 3.97 3.80; Mo -1.80 -0.88 5.45; Mo 0.92 -0.53 -5.73; Mo -2.72 1.89 -4.93; Mo 2.74 1.89 -4.93; Mo -1.81 -0.53 -5.71; Mo -0.90 4.35 -4.07; Mo 1.82 4.34 -4.06; Mo 3.66 -0.89 5.45; Mo 3.64 -0.53 -5.72; Mo -6.35 -0.39 2.89; Mo 0.92 -4.93 -4.93; Mo -6.35 -0.08 -3.10; Mo 0.93 -5.27 4.63; Mo -4.53 -0.89 5.45; Mo -0.89 -3.33 6.30; Mo -1.81 -4.93 -4.93; Mo -1.79 -5.27 4.63; Mo 0.94 3.47 6.31; Mo -0.91 -2.95 -6.58; Mo -0.88 1.04 7.18; Mo -4.54 -0.53 -5.71; Mo 1.84 -3.33 6.31; Mo -1.80 3.48 6.32; Mo 1.82 -2.96 -6.58; Mo 1.85 1.04 7.18; Mo -0.91 1.41 -7.44; Mo 0.91 3.85 -6.58; Mo 1.82 1.41 -7.44; Mo -1.82 3.85 -6.59; Mo -3.61 -3.33 6.31; Mo 0.02 5.92 5.45; Mo 0.02 -1.37 7.96; Mo -3.64 -2.95 -6.58; Mo -3.61 1.04 7.18; Mo -0.01 -1.01 -8.26; Mo -3.63 1.41 -7.44; Mo 0.00 6.28 -5.71; Mo -2.71 -1.37 7.96; Mo 2.75 -1.37 7.96; Mo 4.58 1.04 7.18; Mo 2.72 -1.01 -8.26; Mo -2.74 -1.01 -8.26; Mo 4.55 1.41 -7.44; Mo 0.00 -5.40 -7.44; Mo 0.02 -5.76 7.18; Mo 0.01 2.96 8.82; Mo 0.92 -3.84 8.82; Mo -0.89 5.44 7.96; Mo -0.01 3.36 -9.09; Mo -2.71 2.97 8.82; Mo 2.74 2.96 8.82; Mo -5.44 -1.37 7.96; Mo 0.90 -3.45 -9.09; Mo -1.81 -3.84 8.82; Mo 0.92 0.59 9.79; Mo -1.83 -3.45 -9.09; Mo 5.45 -1.01 -8.26; Mo -5.46 -1.01 -8.26; Mo -1.81 0.59 9.79; Mo 2.72 3.36 -9.09; Mo -2.74 3.36 -9.09; Mo 0.92 0.93 -9.99; Mo -1.81 0.93 -9.99; Mo 3.65 0.59 9.79; Mo -0.86 -1.83 10.34; Mo 1.87 -1.83 10.34; Mo 3.65 0.93 -9.99; Mo -4.54 0.59 9.79; Mo -0.91 -1.46 -10.73; Mo 1.82 -1.46 -10.73; Mo -4.54 0.93 -9.99; Mo -3.59 -1.83 10.34; Mo -3.64 -1.46 -10.73; Mo 4.60 -1.83 10.34; Mo 0.96 4.98 10.34; Mo -0.90 -5.88 -9.99; Mo -0.90 -6.22 9.79; Mo -0.93 2.56 11.38; Mo 4.55 -1.46 -10.73; Mo 1.80 2.56 11.38; Mo -0.91 2.85 -11.58; Mo 0.91 5.35 -10.73; Mo 1.82 2.85 -11.58; Mo -0.02 -4.25 11.38; Mo -3.66 2.56 11.38; Mo 0.00 -3.95 -11.58; Mo -2.75 -4.25 11.38; Mo -3.63 2.85 -11.58; Mo -2.73 -3.95 -11.58; Mo -0.04 0.53 -12.68; Mo 0.94 -1.99 12.66; Mo -1.79 -1.99 12.66; Mo 2.69 0.53 -12.68; Mo -2.76 0.53 -12.68; Mo 3.67 -1.99 12.66; Mo 0.03 4.82 12.66; Mo -4.52 -1.99 12.66; Mo 5.42 0.53 -12.68; Mo -5.49 0.53 -12.68"}, "run_times": ["relaxations with the learned potential PET-MAD, which propose the guest's sites, 3 runs (128 to 150 atoms): 89 to 144 s each on 16 vCPUs (AMD EPYC, Intel Xeon).", "r²SCAN relaxation, 13 runs (128 to 150 atoms): 177 to 790 s each on 8 vCPUs (AMD EPYC, AMD EPYC 9755, Intel Xeon).", "r²SCAN single point, with a search for lower electronic states, in the DFT code, 11 runs (128 to 151 atoms): 340 to 2,825 s each on 16 vCPUs (AMD EPYC, Intel Xeon).", "PBEsol stresses of the perfect crystal, for its lattice, in the DFT code (1 atoms): 5 s on 16 vCPUs (AMD EPYC).", "PBEsol single point, with a search for lower electronic states, in the DFT code, 3 runs (128 to 150 atoms): 144 to 674 s each on 16 vCPUs (AMD EPYC, Intel Xeon).", "RPBE stresses of the perfect crystal, for its lattice, in the DFT code (1 atoms): 4 s on 16 vCPUs (AMD EPYC).", "RPBE single point, with a search for lower electronic states, in the DFT code, 3 runs (128 to 150 atoms): 100 to 684 s each on 16 vCPUs (AMD EPYC, Intel Xeon).", "r²SCAN single point, with a search for lower electronic states, in the DFT code, 2 runs (150 atoms): 36 to 58 s each on one H200.", "PBEsol single point, with a search for lower electronic states, in the DFT code, 2 runs (150 atoms): 22 to 25 s each on one H200.", "RPBE single point, with a search for lower electronic states, in the DFT code, 2 runs (150 atoms): 26 to 27 s each on one H200.", "r²SCAN relaxation (150 atoms): 15 s on one H200.", "r²SCAN relaxation, 4 runs (150 to 151 atoms): 468 to 959 s each on 16 vCPUs (AMD EPYC, Intel Xeon).", "PBEsol single point, with a search for lower electronic states, in the DFT code, 2 runs (150 atoms): 27 to 30 s each on one H100.", "RPBE single point, with a search for lower electronic states, in the DFT code, 2 runs (150 atoms): 28 to 29 s each on one H100."]}